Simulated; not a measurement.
{"material": "P-3m1 Rb₂PtC₂(10-10) on F-43m CdS(110)", "family": "junctions of semiconductors and insulators", "design": {"substrate": "CdS F-43m", "film": "Rb2PtC2", "fit": 1}, "method": "One abrupt interface between two stoichiometric slabs in vacuum, at 0 K, with the film strained to the substrate. Indices are on the axes of each space group's standard setting. Each crystal was relaxed beforehand in r²SCAN+rVV10 in VASP. The learned potential PET-MAD ranked its faces and endings, and with D3 chose the arrangement, and but for magnetic metals and some other magnets set the film's thinning and inner displacements and each slab's far face, which DFT holds as they are. r²SCAN+rVV10 in our DFT code (PAW, 480 eV, dipole correction) relaxed up to 6 Å on each side of the interface, and the same atoms of each slab alone, for up to three pairs of endings. The values are those of the pair with the highest work of separation less the cost of its two cuts, which is the potential's less what the bare slabs gain in DFT. Band edges are those of the unstrained bulk crystals in HSE06, plus any spin–orbit shift from r²SCAN in VASP, lined up by the atoms' potentials in each slab's middle, and followed to the interface along any field there.", "check_against_measurements": {"summary": "The valence offsets were compared with published measurements on 103 pairs, whatever face was measured, and the conduction offsets on 40, many of them derived from measured gaps. They were 0.91 and 0.93 eV off (root mean square). Half of the valence offsets were within 0.38 eV, but 19 missed by over 1 eV, and the worst by 3.9 eV. Sorted afterwards, those with a face that is said to be made neutral by a partly filled plane, or with a warning of a field, did no better than predicting no change, and those with a gap of over 6 eV were about 1.2 eV off. The work and the dipole are unchecked. About a fifth of the library was added after this comparison: most of its magnets, ordered alloys and semimetals, every crystal of over 24 atoms, and those with Pr, Nd or a noble gas.", "properties": {"valence offset": {"bar": "missed, with a mean error in a change of 0.92 eV, against a bar of 0.35 and 1.76 for predicting no change", "least_change_taken_as_resolved": "0.95 eV"}, "conduction offset": {"bar": "missed, with a mean error in a change of 0.70 eV, against a bar of 0.35 and 1.42 for predicting no change", "least_change_taken_as_resolved": "0.95 eV"}}}, "known_limit": "Our DFT code often warns that a k-mesh, which is shifted off Γ, lacks the crystal's symmetry. For 107 bulk crystals with that warning, the HSE06 gaps were within 0.1 eV of VASP's. Its effect on the slabs is untested.", "warnings": ["Nothing tests how far the two crystals would react in time, or whether this interface could be grown. Other faces, endings or oxygen contents can give very different values."], "caution": "Some of these results are doubtful; see the notes after them.", "substrate": {"formula": "CdS", "space_group": "F-43m", "lattice_lengths_A": [5.862, 5.862, 5.862], "face": "(110)", "cells_in_the_ending": 1, "outer_planes_before_relaxing": "CdS, CdS at 2.1 Å", "on_the_relaxed_bare_face": "each element's outermost atom lies at a depth of 0.0 Å for S and 0.7 Å for Cd", "hse06_gap_eV": 2.11, "r2scan_rvv10_gap_without_spin_orbit_coupling_eV": 1.5, "spin_orbit_coupling_included": true, "bare_ionisation_energy_eV": 6.69, "bare_electron_affinity_eV": 4.58}, "film": {"formula": "Rb2PtC2", "space_group": "P-3m1", "lattice_lengths_A": [5.352, 5.352, 5.191], "face": "(10-10)", "cells_in_the_ending": 1, "outer_planes_before_relaxing": "Rb, PtC₂ at 1.5 Å", "on_the_relaxed_bare_face": "each element's outermost atom lies at a depth of 0.0 Å for Rb, 1.3 Å for C and 1.3 Å for Pt", "note": "The lattice lengths are the unstrained crystal's, and the bare levels the strained film's.", "hse06_gap_eV": 1.49, "r2scan_rvv10_gap_without_spin_orbit_coupling_eV": 1.19, "spin_orbit_coupling_included": true, "bare_ionisation_energy_eV": 2.14, "bare_electron_affinity_eV": 0.65}, "fit": "5 cells of Rb₂PtC₂(10-10) on 6 of CdS(110), with [1-21-6] along [001], in 145.8 Å² and 257 atoms; the film is strained by +4.9% and +0.1% in the plane and −1.7% along its normal", "values": {"valence_offset_eV": 2.45, "conduction_offset_eV": 1.83, "work_of_separation_J_per_m2": 0.24, "shortest_distance_across_A": 3.21, "interface_dipole_eV": -2.11, "alignment": "a broken gap (type III), with the lower conduction edge in CdS and the higher valence edge in Rb₂PtC₂"}, "standard_errors": {"valence_offset_eV": 0.2, "conduction_offset_eV": 0.2, "interface_dipole_eV": 0.2}, "definitions": {"valence_offset_eV": "The film's valence edge less the substrate's.", "conduction_offset_eV": "The film's conduction edge less the substrate's.", "work_of_separation_J_per_m2": "The energy to part the interface into two relaxed slabs, with the film still strained.", "shortest_distance_across_A": "The shortest distance between an atom of the substrate and one of the film.", "interface_dipole_eV": "How far joining raises the film's levels against the substrate's, from where a common vacuum level puts them.", "standard_errors": "Rough allowances for tied endings, a field in a slab, charge in r²SCAN's bands or a semimetal's gap on the k-mesh. They aren't statistical, and leave out the method's own error."}, "search": ["the learned potential PET-MAD, with D3's dispersion, relaxed 32 placings, and has a work of separation of 0.43 J/m² for this one", "CdS ends, before relaxing and in one cell of its face, in CdS, CdS at 2.1 Å", "Rb₂PtC₂ ends, before relaxing and in one cell of its face, in Rb, PtC₂ at 1.5 Å"], "other_endings": [], "bonding": "shortest distance across 3.21 Å (Rb–S, the film's atom first); contacts within 1.17 times their covalent radii and 0.7 Å of both atoms' shortest: Rb–S 4.1 per nm² at 3.21–3.71 Å, Rb–Cd 1.4 per nm² at 3.68–4.03 Å", "structure": {"cell_A": [[0.0, 11.724, 0.0], [-12.435, 0.0, 0.0], [0.0, 0.0, 60.48]], "symbols": "Cd S Cd S Cd S Cd S Cd S Cd S Cd S Cd S Cd S Cd S Cd S Cd S Cd S Cd S Cd S Cd S Cd S Cd S Cd S Cd S Cd S Cd S Cd S Cd S Cd S Cd S Cd S Cd S Cd S Cd S Cd S Cd S Cd S Cd S Cd S Cd S Cd S Cd S Cd S Cd S Cd S Cd S Cd S Cd S Cd S Cd S Cd S Cd S Cd S Cd S Cd S Cd S Cd S Cd S Cd S Cd S Cd S Cd S Cd S Cd S Cd S Cd S Cd S Cd S Cd S Cd S Rb Pt C C Rb Rb Pt C C Rb Rb Pt C C Rb Rb Pt C C Rb Rb Pt C C Rb Rb Pt C C Rb Rb Pt C C Rb Rb Pt C C Rb Rb Pt C C Rb Rb Pt C C Rb Rb Pt C C Rb Rb Pt C C Rb Rb Pt C C Rb Rb Pt C C Rb Rb Pt C C Rb Rb Pt C C Rb Rb Pt C C Rb Rb Pt C C Rb Rb Pt C C Rb Rb Pt C C Rb Rb Pt C C Rb Rb Pt C C Rb Rb Pt C C Rb Rb Pt C C Rb Rb Pt C C Rb", "substrate_atoms": 132, "positions_from_the_learned_potential_A": [[-8.28, 0.44, 8.52], [-6.21, 1.59, 7.87], [-6.21, 2.96, 9.97], [-8.28, 4.42, 10.14], [-8.29, 0.05, 12.2], [-6.21, 1.51, 12.11], [-6.22, 2.93, 14.21], [-8.29, 4.4, 14.21], [-8.29, 0.0, 16.29], [-6.22, 1.47, 16.29], [-6.22, 2.93, 18.36], [-8.29, 4.4, 18.36], [-8.29, 0.0, 20.43], [-6.22, 1.47, 20.43], [-6.22, 2.93, 22.5], [-8.29, 4.4, 22.5], [-8.27, 0.08, 24.45], [-6.2, 1.52, 24.65], [-6.26, 3.04, 26.7], [-8.32, 4.49, 26.61], [-8.35, 0.54, 27.96], [-6.38, 1.73, 28.91], [-8.28, 6.3, 8.52], [-6.21, 7.45, 7.87], [-6.21, 8.83, 9.97], [-8.28, 10.28, 10.14], [-8.29, 5.91, 12.2], [-6.21, 7.37, 12.11], [-6.22, 8.79, 14.21], [-8.29, 10.26, 14.21], [-8.29, 5.86, 16.29], [-6.22, 7.33, 16.29], [-6.22, 8.79, 18.36], [-8.29, 10.26, 18.36], [-8.29, 5.86, 20.43], [-6.22, 7.33, 20.43], [-6.22, 8.79, 22.5], [-8.29, 10.26, 22.5], [-8.3, 5.92, 24.47], [-6.23, 7.38, 24.65], [-6.19, 8.81, 26.76], [-8.25, 10.28, 26.55], [-8.28, 6.43, 28.12], [-6.15, 7.42, 28.93], [-4.14, 0.44, 8.52], [-2.06, 1.59, 7.87], [-2.07, 2.96, 9.97], [-4.14, 4.42, 10.14], [-4.14, 0.05, 12.2], [-2.07, 1.51, 12.11], [-2.07, 2.93, 14.21], [-4.15, 4.4, 14.21], [-4.15, 0.0, 16.29], [-2.07, 1.47, 16.29], [-2.07, 2.93, 18.36], [-4.15, 4.4, 18.36], [-4.15, 0.0, 20.43], [-2.07, 1.47, 20.43], [-2.07, 2.93, 22.5], [-4.15, 4.4, 22.5], [-4.16, 0.01, 24.51], [-2.09, 1.49, 24.6], [-2.11, 2.97, 26.65], [-4.16, 4.44, 26.59], [-4.33, 0.59, 28.19], [-2.14, 1.59, 28.78], [-4.14, 6.3, 8.52], [-2.06, 7.45, 7.87], [-2.07, 8.83, 9.97], [-4.14, 10.28, 10.14], [-4.14, 5.91, 12.2], [-2.07, 7.37, 12.11], [-2.07, 8.79, 14.21], [-4.15, 10.26, 14.21], [-4.15, 5.86, 16.29], [-2.07, 7.33, 16.29], [-2.07, 8.79, 18.36], [-4.15, 10.26, 18.36], [-4.15, 5.86, 20.43], [-2.07, 7.33, 20.43], [-2.07, 8.79, 22.5], [-4.15, 10.26, 22.5], [-4.16, 5.92, 24.47], [-2.1, 7.4, 24.65], [-2.09, 8.9, 26.72], [-4.18, 10.35, 26.7], [-4.05, 6.34, 28.13], [-2.03, 7.54, 28.89], [-12.43, 0.44, 8.52], [-10.36, 1.59, 7.87], [-10.36, 2.96, 9.97], [-12.43, 4.42, 10.14], [-12.43, 0.05, 12.2], [-10.36, 1.51, 12.11], [-10.36, 2.93, 14.21], [0.0, 4.4, 14.21], [0.0, 0.0, 16.29], [-10.36, 1.47, 16.29], [-10.36, 2.93, 18.36], [0.0, 4.4, 18.36], [0.0, 0.0, 20.43], [-10.36, 1.47, 20.43], [-10.36, 2.93, 22.5], [0.0, 4.4, 22.5], [-12.43, 0.08, 24.46], [-10.35, 1.52, 24.65], [-10.39, 3.03, 26.72], [-0.05, 4.43, 26.55], [-0.03, 0.47, 28.15], [-10.4, 1.63, 28.85], [-12.43, 6.3, 8.52], [-10.36, 7.45, 7.87], [-10.36, 8.83, 9.97], [-12.43, 10.28, 10.14], [-12.43, 5.91, 12.2], [-10.36, 7.37, 12.11], [-10.36, 8.79, 14.21], [0.0, 10.26, 14.21], [0.0, 5.86, 16.29], [-10.36, 7.33, 16.29], [-10.36, 8.79, 18.36], [0.0, 10.26, 18.36], [0.0, 5.86, 20.43], [-10.36, 7.33, 20.43], [-10.36, 8.79, 22.5], [0.0, 10.26, 22.5], [-0.03, 5.94, 24.45], [-10.38, 7.36, 24.61], [-10.38, 8.92, 26.61], [-0.02, 10.33, 26.57], [-0.03, 6.38, 28.02], [-10.38, 7.53, 28.73], [-5.25, 7.02, 52.61], [-1.92, 7.46, 51.27], [-3.47, 4.55, 51.25], [-2.87, 5.68, 51.25], [-6.36, 4.99, 49.73], [-7.74, 8.27, 48.23], [-4.58, 8.33, 46.75], [-6.08, 5.4, 46.74], [-5.58, 6.57, 46.76], [-3.89, 3.75, 45.25], [-5.27, 7.03, 43.69], [-2.09, 7.16, 42.19], [-3.59, 4.23, 42.19], [-3.09, 5.4, 42.2], [-6.38, 4.92, 40.69], [-7.76, 8.2, 39.14], [-4.58, 8.33, 37.64], [-6.08, 5.4, 37.63], [-5.58, 6.57, 37.64], [-3.9, 3.7, 36.13], [-5.35, 6.93, 34.54], [-2.23, 7.07, 33.2], [-3.77, 4.16, 33.14], [-3.16, 5.28, 33.16], [-6.52, 4.64, 31.32], [-10.22, 9.36, 52.61], [-6.9, 9.81, 51.27], [-8.44, 6.9, 51.25], [-7.84, 8.02, 51.25], [-11.34, 7.33, 49.73], [-0.28, 10.62, 48.23], [-9.55, 10.67, 46.75], [-11.05, 7.74, 46.74], [-10.55, 8.91, 46.76], [-8.86, 6.09, 45.25], [-10.24, 9.38, 43.69], [-7.07, 9.5, 42.19], [-8.56, 6.57, 42.19], [-8.07, 7.74, 42.2], [-11.35, 7.26, 40.69], [-0.3, 10.55, 39.14], [-9.55, 10.67, 37.64], [-11.05, 7.74, 37.63], [-10.55, 8.91, 37.64], [-8.87, 6.06, 36.12], [-10.22, 9.38, 34.59], [-7.16, 9.39, 33.12], [-8.67, 6.47, 33.12], [-8.09, 7.61, 33.12], [-11.47, 7.37, 31.72], [-2.76, 11.71, 52.61], [-11.87, 0.43, 51.27], [-0.98, 9.24, 51.25], [-0.38, 10.37, 51.25], [-3.88, 9.68, 49.73], [-5.26, 1.24, 48.23], [-2.09, 1.3, 46.75], [-3.59, 10.09, 46.74], [-3.09, 11.26, 46.76], [-1.4, 8.44, 45.25], [-2.78, 11.72, 43.69], [-12.04, 0.12, 42.19], [-1.1, 8.92, 42.19], [-0.61, 10.08, 42.2], [-3.89, 9.61, 40.69], [-5.27, 1.17, 39.14], [-2.09, 1.3, 37.64], [-3.59, 10.09, 37.63], [-3.09, 11.26, 37.64], [-1.42, 8.42, 36.16], [-2.89, 11.59, 34.5], [-12.12, 0.01, 33.19], [-1.29, 8.86, 33.19], [-0.66, 9.96, 33.19], [-4.11, 9.24, 31.27], [-7.73, 2.33, 52.61], [-4.41, 2.77, 51.27], [-5.96, 11.59, 51.25], [-5.35, 0.99, 51.25], [-8.85, 0.3, 49.73], [-10.23, 3.58, 48.23], [-7.07, 3.64, 46.75], [-8.56, 0.71, 46.74], [-8.07, 1.88, 46.76], [-6.38, 10.78, 45.25], [-7.76, 2.34, 43.69], [-4.58, 2.47, 42.19], [-6.08, 11.26, 42.19], [-5.58, 0.71, 42.2], [-8.86, 0.23, 40.69], [-10.24, 3.52, 39.14], [-7.07, 3.64, 37.64], [-8.56, 0.71, 37.63], [-8.07, 1.88, 37.64], [-6.39, 10.73, 36.11], [-7.76, 2.33, 34.59], [-4.71, 2.38, 33.14], [-6.21, 11.17, 33.11], [-5.62, 0.58, 33.11], [-8.94, 0.32, 31.62], [-0.27, 4.67, 52.61], [-9.38, 5.12, 51.27], [-10.93, 2.21, 51.25], [-10.33, 3.33, 51.25], [-1.39, 2.65, 49.73], [-2.77, 5.93, 48.23], [-12.04, 5.98, 46.75], [-1.1, 3.05, 46.74], [-0.61, 4.22, 46.76], [-11.35, 1.4, 45.25], [-0.3, 4.69, 43.69], [-9.55, 4.81, 42.19], [-11.05, 1.88, 42.19], [-10.55, 3.05, 42.2], [-1.4, 2.57, 40.69], [-2.78, 5.86, 39.14], [-12.04, 5.98, 37.64], [-1.1, 3.05, 37.63], [-0.61, 4.22, 37.64], [-11.37, 1.36, 36.16], [-0.29, 4.69, 34.58], [-9.62, 4.69, 33.15], [-11.18, 1.79, 33.19], [-10.57, 2.91, 33.18], [-1.42, 2.64, 31.7]], "relaxed_positions_A": [[-8.28, 0.44, 8.52], [-6.21, 1.59, 7.87], [-6.21, 2.96, 9.97], [-8.28, 4.42, 10.14], [-8.29, 0.05, 12.2], [-6.21, 1.51, 12.11], [-6.22, 2.93, 14.21], [-8.29, 4.4, 14.21], [-8.29, 0.0, 16.29], [-6.22, 1.47, 16.29], [-6.22, 2.93, 18.36], [-8.29, 4.4, 18.36], [-8.29, 0.0, 20.43], [-6.22, 1.47, 20.43], [-6.22, 2.93, 22.5], [-8.29, 4.4, 22.5], [-8.27, 0.06, 24.48], [-6.21, 1.53, 24.64], [-6.26, 3.02, 26.73], [-8.32, 4.49, 26.65], [-8.34, 0.51, 28.03], [-6.36, 1.72, 28.92], [-8.28, 6.3, 8.52], [-6.21, 7.45, 7.87], [-6.21, 8.83, 9.97], [-8.28, 10.28, 10.14], [-8.29, 5.91, 12.2], [-6.21, 7.37, 12.11], [-6.22, 8.79, 14.21], [-8.29, 10.26, 14.21], [-8.29, 5.86, 16.29], [-6.22, 7.33, 16.29], [-6.22, 8.79, 18.36], [-8.29, 10.26, 18.36], [-8.29, 5.86, 20.43], [-6.22, 7.33, 20.43], [-6.22, 8.79, 22.5], [-8.29, 10.26, 22.5], [-8.29, 5.91, 24.51], [-6.22, 7.38, 24.64], [-6.18, 8.79, 26.78], [-8.25, 10.27, 26.57], [-8.29, 6.39, 28.25], [-6.15, 7.44, 28.96], [-4.14, 0.44, 8.52], [-2.06, 1.59, 7.87], [-2.07, 2.96, 9.97], [-4.14, 4.42, 10.14], [-4.14, 0.05, 12.2], [-2.07, 1.51, 12.11], [-2.07, 2.93, 14.21], [-4.15, 4.4, 14.21], [-4.15, 0.0, 16.29], [-2.07, 1.47, 16.29], [-2.07, 2.93, 18.36], [-4.15, 4.4, 18.36], [-4.15, 0.0, 20.43], [-2.07, 1.47, 20.43], [-2.07, 2.93, 22.5], [-4.15, 4.4, 22.5], [-4.16, 0.01, 24.54], [-2.09, 1.49, 24.6], [-2.1, 2.95, 26.67], [-4.16, 4.44, 26.62], [-4.3, 0.56, 28.29], [-2.12, 1.59, 28.81], [-4.14, 6.3, 8.52], [-2.06, 7.45, 7.87], [-2.07, 8.83, 9.97], [-4.14, 10.28, 10.14], [-4.14, 5.91, 12.2], [-2.07, 7.37, 12.11], [-2.07, 8.79, 14.21], [-4.15, 10.26, 14.21], [-4.15, 5.86, 16.29], [-2.07, 7.33, 16.29], [-2.07, 8.79, 18.36], [-4.15, 10.26, 18.36], [-4.15, 5.86, 20.43], [-2.07, 7.33, 20.43], [-2.07, 8.79, 22.5], [-4.15, 10.26, 22.5], [-4.16, 5.91, 24.51], [-2.1, 7.4, 24.65], [-2.1, 8.88, 26.75], [-4.18, 10.35, 26.71], [-4.06, 6.3, 28.24], [-2.04, 7.54, 28.91], [-12.43, 0.44, 8.52], [-10.36, 1.59, 7.87], [-10.36, 2.96, 9.97], [-12.43, 4.42, 10.14], [-12.43, 0.05, 12.2], [-10.36, 1.51, 12.11], [-10.36, 2.93, 14.21], [0.0, 4.4, 14.21], [0.0, 0.0, 16.29], [-10.36, 1.47, 16.29], [-10.36, 2.93, 18.36], [0.0, 4.4, 18.36], [0.0, 0.0, 20.43], [-10.36, 1.47, 20.43], [-10.36, 2.93, 22.5], [0.0, 4.4, 22.5], [-12.43, 0.07, 24.5], [-10.35, 1.52, 24.64], [-10.39, 3.01, 26.73], [-0.04, 4.43, 26.59], [-0.01, 0.4, 28.3], [-10.38, 1.63, 28.87], [-12.43, 6.3, 8.52], [-10.36, 7.45, 7.87], [-10.36, 8.83, 9.97], [-12.43, 10.28, 10.14], [-12.43, 5.91, 12.2], [-10.36, 7.37, 12.11], [-10.36, 8.79, 14.21], [0.0, 10.26, 14.21], [0.0, 5.86, 16.29], [-10.36, 7.33, 16.29], [-10.36, 8.79, 18.36], [0.0, 10.26, 18.36], [0.0, 5.86, 20.43], [-10.36, 7.33, 20.43], [-10.36, 8.79, 22.5], [0.0, 10.26, 22.5], [-0.04, 5.92, 24.49], [-10.38, 7.36, 24.59], [-10.38, 8.9, 26.61], [-0.02, 10.33, 26.6], [-0.01, 6.37, 28.1], [-10.38, 7.56, 28.76], [-5.26, 7.01, 52.62], [-1.93, 7.46, 51.28], [-3.48, 4.55, 51.27], [-2.88, 5.67, 51.26], [-6.38, 4.98, 49.74], [-7.75, 8.27, 48.24], [-4.59, 8.32, 46.76], [-6.09, 5.39, 46.76], [-5.59, 6.56, 46.77], [-3.9, 3.74, 45.26], [-5.28, 7.03, 43.71], [-2.1, 7.15, 42.2], [-3.6, 4.22, 42.2], [-3.1, 5.39, 42.21], [-6.39, 4.91, 40.71], [-7.77, 8.2, 39.15], [-4.59, 8.32, 37.65], [-6.09, 5.39, 37.64], [-5.59, 6.56, 37.66], [-3.9, 3.71, 36.15], [-5.35, 6.93, 34.58], [-2.23, 7.04, 33.13], [-3.78, 4.13, 33.1], [-3.16, 5.25, 33.1], [-6.5, 4.71, 31.45], [-10.23, 9.36, 52.62], [-6.91, 9.8, 51.28], [-8.46, 6.89, 51.27], [-7.85, 8.02, 51.26], [-11.35, 7.33, 49.74], [-0.29, 10.61, 48.24], [-9.57, 10.67, 46.76], [-11.06, 7.74, 46.76], [-10.56, 8.91, 46.77], [-8.88, 6.09, 45.26], [-10.26, 9.37, 43.71], [-7.08, 9.5, 42.2], [-8.57, 6.57, 42.2], [-8.08, 7.73, 42.21], [-11.36, 7.26, 40.71], [-0.31, 10.54, 39.15], [-9.57, 10.67, 37.65], [-11.06, 7.74, 37.64], [-10.56, 8.91, 37.66], [-8.87, 6.07, 36.15], [-10.22, 9.38, 34.62], [-7.16, 9.36, 33.08], [-8.68, 6.44, 33.08], [-8.09, 7.58, 33.07], [-11.42, 7.39, 31.79], [-2.77, 11.7, 52.62], [-11.88, 0.42, 51.28], [-0.99, 9.24, 51.27], [-0.39, 10.36, 51.26], [-3.89, 9.67, 49.74], [-5.27, 1.23, 48.24], [-2.1, 1.29, 46.76], [-3.6, 10.08, 46.76], [-3.1, 11.25, 46.77], [-1.41, 8.43, 45.26], [-2.79, 11.72, 43.71], [-12.05, 0.12, 42.2], [-1.11, 8.91, 42.2], [-0.62, 10.08, 42.21], [-3.9, 9.6, 40.71], [-5.28, 1.17, 39.15], [-2.1, 1.29, 37.65], [-3.6, 10.08, 37.64], [-3.1, 11.25, 37.66], [-1.42, 8.43, 36.17], [-2.88, 11.6, 34.55], [-12.13, -0.02, 33.12], [-1.31, 8.83, 33.13], [-0.67, 9.94, 33.12], [-4.08, 9.3, 31.37], [-7.74, 2.32, 52.62], [-4.42, 2.77, 51.28], [-5.97, 11.58, 51.27], [-5.36, 0.98, 51.26], [-8.86, 0.3, 49.74], [-10.24, 3.58, 48.24], [-7.08, 3.63, 46.76], [-8.57, 0.7, 46.76], [-8.08, 1.87, 46.77], [-6.39, 10.78, 45.26], [-7.77, 2.34, 43.71], [-4.59, 2.46, 42.2], [-6.09, 11.26, 42.2], [-5.59, 0.7, 42.21], [-8.88, 0.22, 40.71], [-10.26, 3.51, 39.15], [-7.08, 3.63, 37.65], [-8.57, 0.7, 37.64], [-8.08, 1.87, 37.66], [-6.38, 10.75, 36.14], [-7.77, 2.31, 34.63], [-4.7, 2.34, 33.09], [-6.21, 11.13, 33.07], [-5.62, 0.55, 33.07], [-8.88, 0.35, 31.66], [-0.28, 4.67, 52.62], [-9.39, 5.11, 51.28], [-10.94, 2.2, 51.27], [-10.34, 3.33, 51.26], [-1.4, 2.64, 49.74], [-2.78, 5.92, 48.24], [-12.05, 5.98, 46.76], [-1.11, 3.05, 46.76], [-0.62, 4.22, 46.77], [-11.36, 1.4, 45.26], [-0.31, 4.68, 43.71], [-9.57, 4.81, 42.2], [-11.06, 1.88, 42.2], [-10.56, 3.05, 42.21], [-1.41, 2.57, 40.71], [-2.79, 5.85, 39.15], [-12.05, 5.98, 37.65], [-1.11, 3.05, 37.64], [-0.62, 4.22, 37.66], [-11.38, 1.37, 36.17], [-0.31, 4.67, 34.63], [-9.63, 4.66, 33.1], [-11.18, 1.76, 33.14], [-10.58, 2.89, 33.13], [-1.38, 2.69, 31.74]], "largest_force_eV_per_A": 0.034}, "notes_on_the_results": {"warnings": ["The slab of Rb₂PtC₂ carries a field, by which its levels are put 0.16 eV higher at the interface than in its middle. The values are less sure for that.", "In r²SCAN's narrower gaps the two crystals' bands overlap, so charge that passes between them may make the offsets too small."]}, "run_times": ["structure search with the learned potential PET-MAD and D3 (257 atoms): 356 s on 16 vCPUs (Intel Xeon).", "r²SCAN+rVV10 potentials and edges of a bulk crystal in our DFT code, 2 runs (2 to 5 atoms): 4 to 13 s each on 16 vCPUs (AMD EPYC, Intel Xeon).", "HSE06 band edges of a bulk crystal in our DFT code, 2 runs (2 to 5 atoms): 6 to 7 s each on 16 vCPUs (AMD EPYC, Intel Xeon).", "r²SCAN+rVV10 relaxation of a slab in our DFT code (257 atoms): 988 s on 60 vCPUs (AMD EPYC).", "r²SCAN+rVV10 single point of a slab in our DFT code, 3 runs (125 to 257 atoms): 103 to 748 s each on 16 vCPUs (AMD EPYC).", "r²SCAN+rVV10 relaxation of a slab in our DFT code, 2 runs (125 to 132 atoms): 129 to 196 s each on 16 vCPUs (AMD EPYC).", "r²SCAN+rVV10 relaxation of a slab in our DFT code, with no result as it stopped with an error, 2 runs: 894 to 933 s each on 16 vCPUs (AMD EPYC)."]}